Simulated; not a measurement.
{"formula": "Ag3BiO4", "space_group": "P-43n", "property": "orbital make-up of the electronic states", "method": {"name": "r²SCAN, with Löwdin's projections of the states", "program": "our DFT code", "known_error": "In our tests on 61 crystals, our DFT code and VASP agreed within 0.05 eV on a centre and 1 point on a share nine times in ten, but another choice of orbitals often changes a share by 10 to 60% of itself, and typically moves a centre by 0.1 eV, or by 0.3 for an early metal's d and 0.7 for a metal's p."}, "notes": ["Our DFT code projects the states on free atoms' orbitals, made orthogonal by Löwdin's method, and our own script averages over energy, so counts and shares are approximate.", "A shell's centre is the mean energy of the middle 80% of its filled states, over all its element's atoms, and its marks are the means around their 10% and 90% points. Its count includes its share of the bonds, so a formally empty shell has one too.", "What a shell has below the lowest energy that is counted, as in the 2s bands of N, O and F, is left out, so its count can be short.", "Energies are from the Fermi level, and states are counted down to −12 eV, or −17 for Bi 6s. A shell may have gaps between its marks, so its centre is a mean and needn't be a level. Weight in a distant band can pull a mark far out, and the centre too.", "Densities of states are of both spins, and are converged to about 5%, except beside narrow peaks and in dips. Those at the Fermi level are averaged over about 0.1 eV, so beside a steep edge they take in its tail.", "The rest of the states lies in shells that aren't named, such as most elements' outer s, or in no orbital, as between the atoms. Most metals' empty p shells aren't projected on, so their neighbours' counts and shares take in part of that weight.", "These states are calculated without spin–orbit coupling, which would split Bi 6p."], "values": {"filled_shells": {"Ag 4d": {"electrons_per_atom": 9.5, "centre_eV": -3.85, "lower_mark_eV": -5.8, "upper_mark_eV": -1.9}, "Bi 6s": {"electrons_per_atom": 1.8, "centre_eV": -9.68, "lower_mark_eV": -11.0, "upper_mark_eV": -2.3}, "Bi 6p": {"electrons_per_atom": 1.4, "centre_eV": -4.64, "lower_mark_eV": -6.3, "upper_mark_eV": -1.8}, "O 2p": {"electrons_per_atom": 5.0, "centre_eV": -3.87, "lower_mark_eV": -6.1, "upper_mark_eV": -1.1}}, "states_at_the_fermi_level_per_eV_per_atom": 0.47, "mean_states_per_eV_per_atom_in_ranges_from_the_fermi_level": {"−1.5 to 0 eV": 0.41, "−0.3 to 0 eV": 0.55, "0 to 0.3 eV": 0.3, "0 to 1.5 eV": 0.17}, "shares_at_the_fermi_level_percent": {"O 2p": 53, "Ag 4d": 40, "Bi 6p": 2, "the rest": 4}, "states_at_the_fermi_level_per_eV_per_atom_of_its_element": {"Ag 4d": 0.51, "Bi 6s": 0.016, "Bi 6p": 0.06, "O 2p": 0.5}}, "structure": {"cell": {"a": 6.133}, "sites": [["Ag", "6c", 0.25, 0.5, 0], ["Bi", "2a", 0, 0, 0], ["O", "8e", 0.2209, 0.2209, 0.2209]], "relaxed_in": "r²SCAN", "starting_structure": "a guess, made by putting other elements into another crystal's structure, and relaxing or resizing it with learned potentials"}, "ground_state": {"method": "r²SCAN", "program": "our DFT code", "energy_above_hull_meV_per_atom": 98, "magnetic_order": "none"}, "notes_on_the_results": {"notes": ["Within 1.5 eV of the Fermi level the density of states, per eV and atom and averaged over about 0.1 eV, is highest (0.66) at −0.40 eV. It stays above half of that from −0.88 to +0.13 eV. Within 1.5 eV of the Fermi level it is lowest (0.000) at +1.25 eV."]}, "run_times": {"this_property": ["Our DFT code, r²SCAN single point with density of states (16 atoms, 6×6×6 k-mesh, 11×11×11 k-mesh for the density of states): 20 s on 16 vCPUs (AMD EPYC)."]}}